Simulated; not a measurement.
{"formula": "Nb5Se8", "space_group": "C2/m", "property": "orbital make-up of the electronic states", "method": {"name": "r²SCAN, with Löwdin's projections of the states", "program": "our DFT code", "known_error": "In our tests on 61 crystals, our DFT code and VASP agreed within 0.05 eV on a centre and 1 point on a share nine times in ten, but another choice of orbitals often changes a share by 10 to 60% of itself, and typically moves a centre by 0.1 eV, or by 0.3 for an early metal's d and 0.7 for a metal's p."}, "notes": ["Our DFT code projects the states on free atoms' orbitals, made orthogonal by Löwdin's method, and our own script averages over energy, so counts and shares are approximate.", "A shell's centre is the mean energy of the middle 80% of its filled states, over all its element's atoms, and its marks are the means around their 10% and 90% points. Its count includes its share of the bonds, so a formally empty shell has one too.", "Energies are from the Fermi level, and states are counted down to −17 eV. A shell may have gaps between its marks, so its centre is a mean and needn't be a level. Weight in a distant band can pull a mark far out, and the centre too.", "Densities of states are of both spins, and are converged to about 5%, except beside narrow peaks and in dips. Those at the Fermi level are averaged over about 0.1 eV, so beside a steep edge they take in its tail.", "The rest of the states lies in shells that aren't named, such as most elements' outer s, or in no orbital, as between the atoms. Most metals' empty p shells aren't projected on, so their neighbours' counts and shares take in part of that weight.", "These states are calculated without spin–orbit coupling, which would split Se 4p.", "The remaining notes are on the crystal's structure and ground state.", "r²SCAN can give a metal moments that are too large, or that the real one lacks, and can choose the wrong order."], "caution": "The crystal's structure or ground state is in some doubt; see the notes after the results.", "structure": {"cell": {"a": 12.61, "b": 7.256, "c": 8.661, "beta": 134.81}, "sites": [["Nb", "2a", 0, 0, 0], ["Nb", "4h", 0, 0.3024, 0.5], ["Nb", "4i", 0.282, 0, 0.056], ["Se", "4i", 0.0146, 0, 0.3204], ["Se", "4i", 0.4343, 0, 0.6668], ["Se", "8j", 0.208, 0.2549, 0.174]], "relaxed_in": "r²SCAN", "starting_structure": "a guess, made by putting other elements into another crystal's structure, and relaxing or resizing it with learned potentials"}, "values": {"filled_shells": {"Nb 4d": {"electrons_per_atom": 4.1, "centre_eV": -2.75, "lower_mark_eV": null, "upper_mark_eV": -0.4}, "Se 4p": {"electrons_per_atom": 4.4, "centre_eV": -3.53, "lower_mark_eV": -5.4, "upper_mark_eV": -1.6}}, "states_at_the_fermi_level_per_eV_per_atom": 0.37, "mean_states_per_eV_per_atom_in_ranges_from_the_fermi_level": {"−1.5 to 0 eV": 0.5, "−0.3 to 0 eV": 0.49, "0 to 0.3 eV": 0.33, "0 to 1.5 eV": 0.44}, "shares_at_the_fermi_level_percent": {"Nb 4d": 76, "Se 4p": 20, "the rest": 4}, "states_at_the_fermi_level_per_eV_per_atom_of_its_element": {"Nb 4d": 0.73, "Se 4p": 0.12}}, "ground_state": {"method": "r²SCAN", "program": "our DFT code", "energy_above_hull_meV_per_atom": 65, "magnetic_order": "ferromagnetic"}, "notes_on_the_results": {"notes": ["Part of Nb 4d lies far down, among the s bands, which pull its lower mark down to −7.8 eV, so that isn't given as a value.", "Within 1.5 eV of the Fermi level the density of states, per eV and atom and averaged over about 0.1 eV, is highest (0.88) at −0.75 eV. It stays above half of that from −0.93 to −0.08 eV. Within 1.5 eV of the Fermi level it is lowest (0.18) at +0.85 eV.", "The remaining notes are on the crystal's structure and ground state.", "The crystal lies 65 meV per atom above another structure of this formula, one built by analogy with a form of Nb₄VSe₈, in space group P6_3/mmc."]}, "run_times": {"this_property": ["Our DFT code, r²SCAN single point with density of states (13 atoms, 7×7×7 k-mesh, 12×12×12 k-mesh for the density of states, spin-polarised): 3.1 min on 16 vCPUs (AMD EPYC)."]}}